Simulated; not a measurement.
{"series": "Local modes of C_Si–Sn_Si(0) across hosts", "what_changes": "the host", "about": "These values are gathered from the members' own records, and the series may have further members that aren't given here. A pair of members is compared in the methods that have both. The methods disagree on it if two put it in opposite orders, each by more than any stated margin, and it's otherwise too close to tell if one is within that margin. Signs are counted likewise. A percentage is null where the mean size is within the margin. Agreement between methods doesn't show that they're right.", "quantities": [{"quantity": "the harmonic wavenumber of the highest local vibrational mode of the defect's light atoms and their neighbours, in cm⁻¹", "methods_and_checks": ["Plane-wave PAW DFT in VASP, by finite displacements, in cells of 64 to 224 sites. Each method relaxes the defect itself, on one fixed lattice. A mode counts as local only outside the host's phonon bands, so a defect with none may still vibrate faster than one whose mode lies in a gap between them. Another method's value is for the mode that is highest in r²SCAN, though it may not be that method's own highest. It's r²SCAN's value times their ratio, which may be from a smaller cell or fewer k-points. A small v is a vacancy. For modes of heavier atoms, r²SCAN passed a check against 45 measured lines in semiconductors, with none in an oxide. It found no mode for one. Its harmonic values of the rest were 2.0% off on average and 9% at worst, and its changes between defects in one host were 8% off, with the right sign in 269 of the 270 that were over 3%. HSE06 was about 2% off, and PBEsol and RPBE 3 to 4% too low."], "members": [{"member": "silicon", "note": "In r²SCAN it lies 22% above the host's phonon bands. The light atom with the largest share is C (81%), which is nearest to Si at 1.98 Å and Si at 1.98 Å.", "r²SCAN": 632.0, "HSE06": 650.0, "PBEsol": 640.0, "RPBE": 633.0}, {"member": "α-quartz SiO₂", "note": "In r²SCAN it lies in the gap between the host's phonon bands, from 861 to 1062 cm⁻¹. The light atom with the largest share is C (36%), which is nearest to O at 1.39 Å and O at 1.39 Å. Its form may be metastable in r²SCAN.", "r²SCAN": 1015.0, "HSE06": 1054.0, "PBEsol": 998.0, "RPBE": 971.0}], "agreement": {"margin": 10.0, "all methods": {"on_each_member's_sign": {"agree": 2, "disagree": 0}, "on_each_pair's_order": {"agree": 1, "disagree": 0}}, "HSE06 against r²SCAN": {"on_each_member's_sign": {"agree": 2, "disagree": 0}, "on_each_pair's_order": {"agree": 1, "disagree": 0}, "mean_difference": 28.5, "mean_absolute_difference_as_percent_of_the_mean_size": 3.5, "mean_absolute_difference_in_changes_between_members_as_percent_of_their_mean_size": 5.5}, "PBEsol against r²SCAN": {"on_each_member's_sign": {"agree": 2, "disagree": 0}, "on_each_pair's_order": {"agree": 1, "disagree": 0}, "mean_difference": -4.5, "mean_absolute_difference_as_percent_of_the_mean_size": 1.5, "mean_absolute_difference_in_changes_between_members_as_percent_of_their_mean_size": 6.5}, "RPBE against r²SCAN": {"on_each_member's_sign": {"agree": 2, "disagree": 0}, "on_each_pair's_order": {"agree": 1, "disagree": 0}, "mean_difference": -21.5, "mean_absolute_difference_as_percent_of_the_mean_size": 2.7, "mean_absolute_difference_in_changes_between_members_as_percent_of_their_mean_size": 11.7}}}]}